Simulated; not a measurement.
{"material": "Pm-3m RuAl(111) on Pnnm FeP₂(010)", "family": "metals on semiconductors and insulators", "design": {"substrate": "FeP2", "film": "RuAl", "fit": 1}, "method": "One abrupt interface between two stoichiometric slabs in vacuum, at 0 K, with the film strained to the substrate. Indices are on the axes of each space group's standard setting. Each crystal was relaxed beforehand in r²SCAN+rVV10 in VASP. The learned potential PET-MAD ranked its faces and endings, and with D3 chose the arrangement, and but for magnetic metals and some other magnets set the film's thinning and inner displacements and each slab's far face, which DFT holds as they are. r²SCAN+rVV10 in our DFT code (PAW, 480 eV, dipole correction) relaxed up to 6 Å on each side of the interface, and the same atoms of each slab alone, for up to three pairs of endings. The values are those of the pair with the highest work of separation less the cost of its two cuts, which is the potential's less what the bare slabs gain in DFT. Band edges are those of the unstrained bulk crystals in HSE06, plus any spin–orbit shift from r²SCAN in VASP, lined up by the atoms' potentials in each slab's middle, and followed to the interface along any field there.", "check_against_measurements": {"summary": "The barriers were compared with published measurements on 249 pairs, whatever face was measured and with a pair's two barriers related by its measured gap, and were 0.45 eV off for electrons and 0.53 for holes (root mean square), with the largest misses on wide gaps. Their differences between two substrates under one metal beat predicting none, though for electrons only narrowly without the gaps of over 5 eV, but those between two metals on one substrate didn't: they were 0.44 eV off against 0.38, though 70% of those measured at 0.2 eV or more had the right sign. The works were compared with those of 62 pairs, mostly from liquid drops on ceramics or glass and then raised by 28% (the median by which the solid metals' calculated surface energies exceed their liquids' measured surface tensions), and were 0.76 J/m² too high on average, most of all on nitrides, SiC and diamond, and their differences were worse than predicting none (1.04 against 0.54 J/m²). The dipole is unchecked. Where two metals' barriers were calculated to differ by 0.65 eV or more, the measured difference was typically a third of that, so a ranking of metals is the calculation's, and may not hold in real contacts. The 25 electron barriers that were calculated at 0.6 eV or less, with 1.5 eV or more for holes, were 0.5 eV too low on average. About a fifth of the library was added after this comparison: most of its magnets, ordered alloys and semimetals, every crystal of over 24 atoms, and those with Pr, Nd or a noble gas. Eleven electron barriers with those metals, seven of them Cr's, were then 0.77 eV off, or 0.43 without Cr on BN, which was 2.2 eV too low. Three more were stopped unfinished.", "properties": {"electron barrier": {"bar": "missed, with an error in a change of substrate of 0.63 eV, against a bar of 0.40 and 1.31 for predicting no change", "least_change_taken_as_resolved": "0.65 eV"}, "hole barrier": {"bar": "missed, with an error in a change of substrate of 0.80 eV, against a bar of 0.40 and 1.71 for predicting no change", "least_change_taken_as_resolved": "0.8 eV"}}, "failed": {"a barrier's change between two metals on one substrate": "an error of 0.44 eV, against a bar of 0.40 and 0.38 for predicting no change", "work of separation": "an error in a change of 1.04 J/m², against a bar of 0.45 and 0.54 for predicting no change"}}, "known_limit": "Against measurements of liquid metals on crystals with a gap, this method's works of separation did worse than predicting no change. They are those of ideal, clean faces, and can be many times the measured ones, above all on diamond, SiC and nitrides.", "warnings": ["Nothing tests how far the two crystals would react in time, or whether this interface could be grown. Other faces, endings or oxygen contents can give very different values."], "caution": "Some of these results are doubtful; see the notes after them.", "substrate": {"formula": "FeP2", "space_group": "Pnnm", "lattice_lengths_A": [4.918, 5.621, 2.711], "face": "(010)", "cells_in_the_ending": 1, "outer_planes_before_relaxing": "P, Fe at 0.7 Å, P at 1.5 Å, P at 2.8 Å", "on_the_relaxed_bare_face": "each element's outermost atom lies at a depth of 0.0 Å for P and 0.9 Å for Fe", "hse06_gap_eV": 1.61, "r2scan_rvv10_gap_without_spin_orbit_coupling_eV": 0.68, "spin_orbit_coupling_included": false, "bare_ionisation_energy_eV": 6.49, "bare_electron_affinity_eV": 4.88}, "film": {"formula": "RuAl", "space_group": "Pm-3m", "lattice_lengths_A": [2.979, 2.979, 2.979], "face": "(111)", "cells_in_the_ending": 1, "outer_planes_before_relaxing": "Ru, Al at 0.9 Å, Ru at 1.7 Å, Al at 2.6 Å", "on_the_relaxed_bare_face": "each element's outermost atom lies at a depth of 0.0 Å for Ru and 0.6 Å for Al", "note": "The lattice lengths are the unstrained crystal's, and the bare levels the strained film's.", "bare_work_function_eV": 4.71}, "fit": "6 cells of RuAl(111) on 7 of FeP₂(010), with [1-21] along [10-2], in 93.3 Å² and 252 atoms; the film is strained by +3.0% and −1.7% in the plane and −0.1% along its normal", "values": {"electron_barrier_eV": 0.41, "hole_barrier_eV": 1.21, "work_of_separation_J_per_m2": 4.23, "shortest_distance_across_A": 2.19, "interface_dipole_eV": -0.58}, "standard_errors": {"electron_barrier_eV": 0.2, "hole_barrier_eV": 0.2, "interface_dipole_eV": 0.2}, "definitions": {"electron_barrier_eV": "The substrate's conduction edge less the Fermi level.", "hole_barrier_eV": "The Fermi level less the substrate's valence edge.", "work_of_separation_J_per_m2": "The energy to part the interface into two relaxed slabs, with the film still strained.", "shortest_distance_across_A": "The shortest distance between an atom of the substrate and one of the film.", "interface_dipole_eV": "How far joining raises the film's levels against the substrate's, from where a common vacuum level puts them.", "standard_errors": "Rough allowances for tied endings, a field in a slab, charge in r²SCAN's bands or a semimetal's gap on the k-mesh. They aren't statistical, and leave out the method's own error."}, "search": ["the learned potential PET-MAD, with D3's dispersion, relaxed 32 placings of 2 pairs of endings, and has a work of separation of 4.65 J/m² for this one", "FeP₂ ends, before relaxing and in one cell of its face, in P, Fe at 0.7 Å, P at 1.5 Å, P at 2.8 Å", "RuAl ends, before relaxing and in one cell of its face, in Ru, Al at 0.9 Å, Ru at 1.7 Å, Al at 2.6 Å"], "other_endings": ["in the same DFT with RuAl ending in Al, Ru at 0.9 Å, Al at 1.7 Å, Ru at 2.6 Å, which ranks 1.32 J/m² behind: electron barrier 0.34 eV, hole barrier 1.28 eV, dipole −0.56 eV and work of separation 2.96 J/m², with a bare work function of 4.65 eV for RuAl and Ru–P nearest across (its joined cell's furthest atom, of Al, moved 0.57 Å; less sure, for charge in r²SCAN's own bands and states deep in a bare slab's gap)"], "bonding": "shortest distance across 2.19 Å (Ru–P, the film's atom first); contacts within 1.17 times their covalent radii and 0.7 Å of both atoms' shortest: Ru–P 22.5 per nm² at 2.19–2.59 Å, Ru–Fe 8.6 per nm² at 2.32–2.88 Å, Al–P 7.5 per nm² at 2.50–2.67 Å", "structure": {"cell_A": [[-5.422, 4.918, 0.0], [-8.132, -9.836, 0.0], [0.0, 0.0, 48.0]], "symbols": "P Fe P P Fe P P Fe P P Fe P P Fe P P Fe P P Fe P P Fe P P Fe P P Fe P P Fe P P Fe P P Fe P P Fe P P Fe P P Fe P P Fe P P Fe P P Fe P P Fe P P Fe P P Fe P P Fe P P Fe P P Fe P P Fe P P Fe P P Fe P P Fe P P Fe P P Fe P P Fe P P Fe P P Fe P P Fe P P Fe P P Fe P P Fe P P Fe P P Fe P P Fe P P Fe P P Fe P P Fe P P Fe P P Fe P P Fe P P Fe P P Fe P P Fe P P Fe P P Fe P P Fe P P Fe P P Fe P P Fe P Al Ru Al Ru Al Ru Al Ru Al Ru Al Ru Al Ru Al Ru Al Ru Al Ru Al Ru Al Ru Al Ru Al Ru Al Ru Al Ru Al Ru Al Ru Al Ru Al Ru Al Ru Al Ru Al Ru Al Ru Al Ru Al Ru Al Ru Al Ru Al Ru Al Ru Al Ru Al Ru Al Ru Al Ru Al Ru Al Ru Al Ru Al Ru Al Ru Al Ru Al Ru Al Ru", "substrate_atoms": 168, "positions_from_the_learned_potential_A": [[-5.42, -5.73, 7.33], [-9.49, -2.38, 8.16], [-10.84, -4.02, 8.78], [-9.49, -1.61, 10.15], [-10.84, -4.91, 10.86], [-9.49, -3.31, 11.59], [-5.42, -5.76, 12.92], [-9.49, -2.46, 13.65], [-10.84, -4.08, 14.39], [-9.49, -1.62, 15.73], [-10.84, -4.92, 16.46], [-9.49, -3.3, 17.2], [-5.42, -5.76, 18.54], [-9.49, -2.46, 19.27], [-10.84, -4.08, 20.01], [-9.49, -1.62, 21.35], [-10.84, -4.92, 22.08], [-9.49, -3.3, 22.82], [-5.46, -5.77, 24.12], [-9.51, -2.44, 24.86], [-10.82, -4.09, 25.59], [-9.58, -1.5, 26.81], [-10.81, -4.93, 27.54], [-9.13, -2.88, 28.48], [-8.13, -0.81, 7.33], [-6.78, -2.38, 8.16], [-8.13, -4.02, 8.78], [-6.78, -1.61, 10.15], [-8.13, -4.91, 10.86], [-6.78, -3.31, 11.59], [-8.13, -0.84, 12.92], [-6.78, -2.46, 13.65], [-8.13, -4.08, 14.39], [-6.78, -1.62, 15.73], [-8.13, -4.92, 16.46], [-6.78, -3.3, 17.2], [-8.13, -0.84, 18.54], [-6.78, -2.46, 19.27], [-8.13, -4.08, 20.01], [-6.78, -1.62, 21.35], [-8.13, -4.92, 22.08], [-6.78, -3.3, 22.82], [-8.15, -0.83, 24.12], [-6.79, -2.42, 24.88], [-8.16, -4.05, 25.66], [-6.74, -1.44, 26.93], [-8.19, -4.79, 27.73], [-6.84, -3.15, 28.38], [-2.71, -0.81, 7.33], [-6.78, 2.54, 8.16], [-8.13, 0.9, 8.78], [-1.36, -1.61, 10.15], [-8.13, 0.01, 10.86], [-6.78, 1.61, 11.59], [-2.71, -0.84, 12.92], [-6.78, 2.46, 13.65], [-8.13, 0.84, 14.39], [-1.36, -1.62, 15.73], [-8.13, 0.0, 16.46], [-6.78, 1.62, 17.2], [-2.71, -0.84, 18.54], [-6.78, 2.46, 19.27], [-8.13, 0.84, 20.01], [-1.36, -1.62, 21.35], [-8.13, 0.0, 22.08], [-6.78, 1.62, 22.82], [-2.72, -0.85, 24.12], [-6.77, 2.46, 24.81], [-8.16, 0.87, 25.53], [-1.31, -1.56, 26.72], [-8.18, 0.11, 27.53], [-6.91, 1.74, 28.14], [-5.42, -0.81, 7.33], [-4.07, -2.38, 8.16], [-5.42, -4.02, 8.78], [-4.07, -1.61, 10.15], [-5.42, -4.91, 10.86], [-4.07, -3.31, 11.59], [-5.42, -0.84, 12.92], [-4.07, -2.46, 13.65], [-5.42, -4.08, 14.39], [-4.07, -1.62, 15.73], [-5.42, -4.92, 16.46], [-4.07, -3.3, 17.2], [-5.42, -0.84, 18.54], [-4.07, -2.46, 19.27], [-5.42, -4.08, 20.01], [-4.07, -1.62, 21.35], [-5.42, -4.92, 22.08], [-4.07, -3.3, 22.82], [-5.42, -0.82, 24.17], [-4.09, -2.44, 24.89], [-5.46, -4.06, 25.53], [-4.11, -1.6, 27.04], [-5.51, -4.86, 27.51], [-4.14, -4.67, 29.22], [-5.42, 4.11, 7.33], [-4.07, 2.54, 8.16], [-5.42, 0.9, 8.78], [-4.07, 3.31, 10.15], [-5.42, 0.01, 10.86], [-4.07, 1.61, 11.59], [-5.42, 4.08, 12.92], [-4.07, 2.46, 13.65], [-5.42, 0.84, 14.39], [-4.07, 3.3, 15.73], [-5.42, 0.0, 16.46], [-4.07, 1.62, 17.2], [-5.42, 4.08, 18.54], [-4.07, 2.46, 19.27], [-5.42, 0.84, 20.01], [-4.07, 3.3, 21.35], [-5.42, 0.0, 22.08], [-4.07, 1.62, 22.82], [-5.39, 4.08, 24.14], [-4.03, 2.44, 24.87], [-5.39, 0.86, 25.64], [-3.92, 3.35, 26.85], [-5.4, 0.1, 27.72], [-3.48, 1.78, 28.34], [-10.84, -5.73, 7.33], [-9.49, -7.3, 8.16], [-2.71, 0.9, 8.78], [-9.49, -6.53, 10.15], [-2.71, 0.01, 10.86], [-9.49, -8.23, 11.59], [-10.84, -5.76, 12.92], [-9.49, -7.38, 13.65], [-2.71, 0.84, 14.39], [-9.49, -6.54, 15.73], [-2.71, 0.0, 16.46], [-9.49, -8.22, 17.2], [-10.84, -5.76, 18.54], [-9.49, -7.38, 19.27], [-2.71, 0.84, 20.01], [-9.49, -6.54, 21.35], [-2.71, 0.0, 22.08], [-9.49, -8.22, 22.82], [-10.8, -5.79, 24.14], [-9.46, -7.42, 24.96], [-2.68, 0.81, 25.6], [-9.41, -6.61, 27.23], [-2.69, -0.1, 27.61], [-1.41, -0.72, 29.23], [-8.13, -5.73, 7.33], [-6.78, -7.3, 8.16], [-8.13, -8.94, 8.78], [-6.78, -6.53, 10.15], [-8.13, -9.83, 10.86], [-12.2, -3.31, 11.59], [-8.13, -5.76, 12.92], [-6.78, -7.38, 13.65], [-8.13, -9.0, 14.39], [-6.78, -6.54, 15.73], [0.0, 0.0, 16.46], [-12.2, -3.3, 17.2], [-8.13, -5.76, 18.54], [-6.78, -7.38, 19.27], [-8.13, -9.0, 20.01], [-6.78, -6.54, 21.35], [0.0, 0.0, 22.08], [-12.2, -3.3, 22.82], [-8.14, -5.76, 24.21], [-6.79, -7.39, 24.94], [-8.1, -9.02, 25.67], [-6.86, -6.51, 27.15], [-5.35, 4.74, 27.69], [-7.03, -8.19, 28.71], [-7.4, 1.31, 40.67], [-9.19, -8.5, 39.97], [-1.51, -1.12, 39.06], [-7.38, 1.35, 38.21], [-9.18, -8.49, 37.38], [-1.5, -1.11, 36.51], [-7.37, 1.36, 35.66], [-9.19, -8.46, 34.8], [-1.5, -1.08, 33.99], [-7.35, 1.38, 33.12], [-9.19, -8.41, 32.18], [-1.55, -1.05, 31.36], [-7.29, 1.25, 30.68], [-5.27, 2.33, 29.6], [-10.11, -1.97, 40.67], [-3.77, -1.94, 39.97], [-4.22, -4.4, 39.06], [-10.09, -1.93, 38.21], [-3.76, -1.93, 37.38], [-4.21, -4.39, 36.51], [-10.08, -1.92, 35.66], [-3.75, -1.91, 34.82], [-4.19, -4.39, 34.01], [-10.1, -1.92, 33.12], [-3.75, -1.91, 32.25], [-4.14, -4.36, 31.41], [-10.08, -1.89, 30.69], [-7.81, -1.32, 29.71], [-6.05, -2.79, 40.67], [-5.13, 2.16, 39.97], [-5.58, -0.3, 39.06], [-6.02, -2.75, 38.21], [-5.12, 2.17, 37.38], [-5.57, -0.29, 36.51], [-6.02, -2.74, 35.66], [-5.1, 2.19, 34.8], [-5.55, -0.27, 33.91], [-5.98, -2.75, 33.13], [-5.09, 2.19, 32.23], [-5.52, -0.33, 31.26], [-5.9, -2.74, 30.67], [-3.45, -2.28, 29.22], [-12.82, -5.25, 40.67], [-6.48, -5.22, 39.97], [-6.93, -7.68, 39.06], [-12.8, -5.21, 38.21], [-6.47, -5.21, 37.38], [-6.92, -7.66, 36.51], [-12.8, -5.2, 35.66], [-6.48, -5.21, 34.82], [-6.94, -7.66, 33.91], [-12.83, -5.16, 33.06], [-6.46, -5.2, 32.31], [-7.0, -7.64, 31.08], [-12.74, -5.2, 30.57], [-10.45, -4.21, 29.7], [-8.76, -6.07, 40.67], [-7.84, -1.12, 39.97], [-8.29, -3.58, 39.06], [-8.74, -6.03, 38.21], [-7.83, -1.11, 37.38], [-8.28, -3.57, 36.51], [-8.73, -6.02, 35.66], [-7.81, -1.11, 34.82], [-8.28, -3.57, 33.95], [-8.73, -6.04, 33.07], [-7.78, -1.13, 32.3], [-8.26, -3.58, 31.42], [-8.75, -5.93, 30.48], [-6.42, -5.09, 29.78], [-3.34, 0.49, 40.67], [-10.55, -4.4, 39.97], [-11.0, -6.86, 39.06], [-3.31, 0.53, 38.21], [-10.54, -4.39, 37.38], [-10.99, -6.84, 36.51], [-3.31, 0.54, 35.66], [-10.55, -4.38, 34.8], [-11.0, -6.81, 33.89], [-3.29, 0.56, 33.09], [-10.55, -4.36, 32.28], [-10.98, -6.79, 31.27], [-3.38, 0.58, 30.58], [-9.43, -8.21, 29.23]], "relaxed_positions_A": [[-5.42, -5.73, 7.33], [-9.49, -2.38, 8.16], [-10.84, -4.02, 8.78], [-9.49, -1.61, 10.15], [-10.84, -4.91, 10.86], [-9.49, -3.31, 11.59], [-5.42, -5.76, 12.92], [-9.49, -2.46, 13.65], [-10.84, -4.08, 14.39], [-9.49, -1.62, 15.73], [-10.84, -4.92, 16.46], [-9.49, -3.3, 17.2], [-5.42, -5.76, 18.54], [-9.49, -2.46, 19.27], [-10.84, -4.08, 20.01], [-9.49, -1.62, 21.35], [-10.84, -4.92, 22.08], [-9.49, -3.3, 22.82], [-5.46, -5.77, 24.14], [-9.5, -2.44, 24.87], [-10.82, -4.09, 25.6], [-9.56, -1.5, 26.84], [-10.78, -4.91, 27.56], [-9.16, -2.93, 28.51], [-8.13, -0.81, 7.33], [-6.78, -2.38, 8.16], [-8.13, -4.02, 8.78], [-6.78, -1.61, 10.15], [-8.13, -4.91, 10.86], [-6.78, -3.31, 11.59], [-8.13, -0.84, 12.92], [-6.78, -2.46, 13.65], [-8.13, -4.08, 14.39], [-6.78, -1.62, 15.73], [-8.13, -4.92, 16.46], [-6.78, -3.3, 17.2], [-8.13, -0.84, 18.54], [-6.78, -2.46, 19.27], [-8.13, -4.08, 20.01], [-6.78, -1.62, 21.35], [-8.13, -4.92, 22.08], [-6.78, -3.3, 22.82], [-8.14, -0.84, 24.13], [-6.79, -2.43, 24.89], [-8.16, -4.05, 25.68], [-6.74, -1.45, 26.95], [-8.17, -4.8, 27.76], [-6.83, -3.17, 28.44], [-2.71, -0.81, 7.33], [-6.78, 2.54, 8.16], [-8.13, 0.9, 8.78], [-1.36, -1.61, 10.15], [-8.13, 0.01, 10.86], [-6.78, 1.61, 11.59], [-2.71, -0.84, 12.92], [-6.78, 2.46, 13.65], [-8.13, 0.84, 14.39], [-1.36, -1.62, 15.73], [-8.13, 0.0, 16.46], [-6.78, 1.62, 17.2], [-2.71, -0.84, 18.54], [-6.78, 2.46, 19.27], [-8.13, 0.84, 20.01], [-1.36, -1.62, 21.35], [-8.13, 0.0, 22.08], [-6.78, 1.62, 22.82], [-2.72, -0.85, 24.14], [-6.76, 2.46, 24.82], [-8.15, 0.87, 25.57], [-1.32, -1.59, 26.76], [-8.16, 0.06, 27.57], [-6.94, 1.74, 28.2], [-5.42, -0.81, 7.33], [-4.07, -2.38, 8.16], [-5.42, -4.02, 8.78], [-4.07, -1.61, 10.15], [-5.42, -4.91, 10.86], [-4.07, -3.31, 11.59], [-5.42, -0.84, 12.92], [-4.07, -2.46, 13.65], [-5.42, -4.08, 14.39], [-4.07, -1.62, 15.73], [-5.42, -4.92, 16.46], [-4.07, -3.3, 17.2], [-5.42, -0.84, 18.54], [-4.07, -2.46, 19.27], [-5.42, -4.08, 20.01], [-4.07, -1.62, 21.35], [-5.42, -4.92, 22.08], [-4.07, -3.3, 22.82], [-5.42, -0.83, 24.19], [-4.08, -2.46, 24.91], [-5.46, -4.07, 25.56], [-4.11, -1.6, 27.13], [-5.51, -4.86, 27.55], [-4.15, -4.68, 29.26], [-5.42, 4.11, 7.33], [-4.07, 2.54, 8.16], [-5.42, 0.9, 8.78], [-4.07, 3.31, 10.15], [-5.42, 0.01, 10.86], [-4.07, 1.61, 11.59], [-5.42, 4.08, 12.92], [-4.07, 2.46, 13.65], [-5.42, 0.84, 14.39], [-4.07, 3.3, 15.73], [-5.42, 0.0, 16.46], [-4.07, 1.62, 17.2], [-5.42, 4.08, 18.54], [-4.07, 2.46, 19.27], [-5.42, 0.84, 20.01], [-4.07, 3.3, 21.35], [-5.42, 0.0, 22.08], [-4.07, 1.62, 22.82], [-5.39, 4.08, 24.16], [-4.04, 2.44, 24.88], [-5.39, 0.87, 25.68], [-3.92, 3.36, 26.89], [-5.42, 0.12, 27.76], [-3.53, 1.76, 28.35], [-10.84, -5.73, 7.33], [-9.49, -7.3, 8.16], [-2.71, 0.9, 8.78], [-9.49, -6.53, 10.15], [-2.71, 0.01, 10.86], [-9.49, -8.23, 11.59], [-10.84, -5.76, 12.92], [-9.49, -7.38, 13.65], [-2.71, 0.84, 14.39], [-9.49, -6.54, 15.73], [-2.71, 0.0, 16.46], [-9.49, -8.22, 17.2], [-10.84, -5.76, 18.54], [-9.49, -7.38, 19.27], [-2.71, 0.84, 20.01], [-9.49, -6.54, 21.35], [-2.71, 0.0, 22.08], [-9.49, -8.22, 22.82], [-10.81, -5.79, 24.15], [-9.47, -7.42, 24.95], [-2.68, 0.81, 25.63], [-9.42, -6.58, 27.18], [-2.68, -0.11, 27.65], [-1.41, -0.67, 29.33], [-8.13, -5.73, 7.33], [-6.78, -7.3, 8.16], [-8.13, -8.94, 8.78], [-6.78, -6.53, 10.15], [-8.13, -9.83, 10.86], [-12.2, -3.31, 11.59], [-8.13, -5.76, 12.92], [-6.78, -7.38, 13.65], [-8.13, -9.0, 14.39], [-6.78, -6.54, 15.73], [0.0, 0.0, 16.46], [-12.2, -3.3, 17.2], [-8.13, -5.76, 18.54], [-6.78, -7.38, 19.27], [-8.13, -9.0, 20.01], [-6.78, -6.54, 21.35], [0.0, 0.0, 22.08], [-12.2, -3.3, 22.82], [-8.13, -5.77, 24.22], [-6.79, -7.4, 24.95], [-8.11, -9.02, 25.7], [-6.84, -6.52, 27.17], [-5.38, 4.74, 27.72], [-7.06, -8.19, 28.75], [-7.41, 1.24, 40.75], [-9.2, -8.56, 40.05], [-1.52, -1.18, 39.14], [-7.39, 1.28, 38.29], [-9.19, -8.55, 37.45], [-1.51, -1.17, 36.59], [-7.38, 1.3, 35.74], [-9.19, -8.51, 34.87], [-1.5, -1.14, 34.08], [-7.35, 1.32, 33.21], [-9.18, -8.46, 32.27], [-1.54, -1.12, 31.47], [-7.28, 1.22, 30.76], [-5.29, 2.3, 29.65], [-10.12, -2.04, 40.75], [-3.78, -2.0, 40.05], [-4.23, -4.46, 39.14], [-10.1, -1.99, 38.29], [-3.77, -1.99, 37.45], [-4.22, -4.45, 36.59], [-10.09, -1.98, 35.74], [-3.76, -1.97, 34.88], [-4.2, -4.44, 34.07], [-10.1, -1.96, 33.18], [-3.75, -1.96, 32.31], [-4.14, -4.42, 31.45], [-10.11, -1.92, 30.73], [-7.8, -1.35, 29.78], [-6.05, -2.86, 40.75], [-5.13, 2.09, 40.05], [-5.58, -0.36, 39.14], [-6.03, -2.81, 38.29], [-5.12, 2.11, 37.45], [-5.57, -0.35, 36.59], [-6.02, -2.8, 35.74], [-5.1, 2.13, 34.87], [-5.55, -0.32, 33.98], [-5.98, -2.8, 33.19], [-5.09, 2.14, 32.29], [-5.53, -0.37, 31.34], [-5.87, -2.77, 30.71], [-3.45, -2.28, 29.33], [-12.83, -5.32, 40.75], [-6.49, -5.28, 40.05], [-6.94, -7.74, 39.14], [-12.81, -5.27, 38.29], [-6.48, -5.27, 37.45], [-6.93, -7.73, 36.59], [-12.8, -5.26, 35.74], [-6.48, -5.26, 34.88], [-6.94, -7.71, 33.98], [-12.83, -5.21, 33.16], [-6.48, -5.23, 32.35], [-7.04, -7.67, 31.12], [-12.74, -5.26, 30.68], [-10.51, -4.24, 29.77], [-8.76, -6.14, 40.75], [-7.84, -1.18, 40.05], [-8.29, -3.64, 39.14], [-8.74, -6.09, 38.29], [-7.83, -1.17, 37.45], [-8.29, -3.63, 36.59], [-8.73, -6.08, 35.74], [-7.82, -1.17, 34.88], [-8.28, -3.63, 33.99], [-8.73, -6.08, 33.14], [-7.78, -1.17, 32.37], [-8.27, -3.59, 31.39], [-8.78, -5.94, 30.57], [-6.45, -5.17, 29.81], [-3.34, 0.42, 40.75], [-10.55, -4.46, 40.05], [-11.0, -6.92, 39.14], [-3.32, 0.46, 38.29], [-10.55, -4.45, 37.45], [-11.0, -6.91, 36.59], [-3.31, 0.48, 35.74], [-10.55, -4.42, 34.88], [-11.0, -6.85, 33.97], [-3.28, 0.52, 33.16], [-10.55, -4.4, 32.35], [-10.98, -6.85, 31.34], [-3.37, 0.56, 30.66], [-9.45, -8.14, 29.2]], "largest_force_eV_per_A": 0.061}, "notes_on_the_results": {"warnings": ["Alone, the slab of FeP₂ has states deep in its gap, as a face that isn't fully reconstructed does. Its bare levels, the dipole and the work may therefore be far from a real surface's, and so may the line-up where the crystals hardly bond.", "The Fermi level has reached r²SCAN's own conduction band, whose carriers hold it back, so the barriers are less sure. The edges are read just behind the relaxed atoms.", "The joined cell has rearranged, moving an atom of P in FeP₂ by 2.5 Å, and another search could end elsewhere."]}, "run_times": ["structure search with the learned potential PET-MAD and D3 (252 atoms): 582 s on 16 vCPUs (AMD EPYC).", "r²SCAN+rVV10 potentials and edges of a bulk crystal in our DFT code (6 atoms): 7 s on 16 vCPUs (AMD EPYC).", "HSE06 band edges of a bulk crystal in our DFT code (6 atoms): 6 s on 16 vCPUs (AMD EPYC).", "r²SCAN+rVV10 relaxation of a slab in our DFT code, 5 runs (84 to 252 atoms): 58 to 1,834 s each on 16 vCPUs (Intel Xeon).", "r²SCAN+rVV10 single point of a slab in our DFT code, 2 runs (252 atoms): 386 to 661 s each on 60 vCPUs (AMD EPYC, Intel Xeon).", "r²SCAN+rVV10 single point of a slab in our DFT code, 3 runs (84 to 168 atoms): 114 to 270 s each on 16 vCPUs (Intel Xeon)."]}